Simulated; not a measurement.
{"series": "Diffusion of N along the Σ7 (21-30)[0001] symmetric tilt boundary of metals", "what_changes": "the host", "about": "These values are gathered from the members' own records, and the series may have further members that aren't given here. A pair of members is compared in the methods that have both. The methods disagree on it if two put it in opposite orders, each by more than any stated margin, and it's otherwise too close to tell if one is within that margin. Signs are counted likewise. A percentage is null where the mean size is within the margin. Agreement between methods doesn't show that they're right.", "quantities": [{"quantity": "activation energy in the easiest direction, in eV", "methods_and_checks": [{"for": ["Co (hcp)"], "about": "Each activation energy counts from the lowest state in its own cell, so a boundary that binds the mover can have a higher one than the crystal and still carry more. H, B, C, N and O were made to travel only as interstitials. This sort missed its lab check, of activation energies in metals. Differences between guests in one metal were off by 0.41 eV, or 148% of their measured size. Differences between metals' self-diffusion were off by 0.50 eV, or 54% of their measured size. Most guests' measurements are of the triple product, which includes segregation, and were compared with the route's top over the guest in the perfect crystal. The median of three of our higher-energy boundaries stood for a polycrystal. Each was taken in its easiest direction, though a real polycrystal needs the harder ones too."}, {"for": ["Ru (hcp)"], "about": "r²SCAN forms and saddles in the DFT code, from a learned potential's search, with the other methods as single points on those structures, scaled to their own lattices. They're at 0 K, with one defect in a small periodic cell. Each activation energy counts from the lowest state in its own cell, so a boundary that binds the mover can have a higher one than the crystal and still carry more. H, B, C, N and O were made to travel only as interstitials. This sort missed its lab check, of activation energies in metals. Differences between guests in one metal were off by 0.41 eV, or 148% of their measured size. Differences between metals' self-diffusion were off by 0.50 eV, or 54% of their measured size. Most guests' measurements are of the triple product, which includes segregation, and were compared with the route's top over the guest in the perfect crystal. The median of three of our higher-energy boundaries stood for a polycrystal. Each was taken in its easiest direction, though a real polycrystal needs the harder ones too."}], "members": [{"member": "Co (hcp)"}, {"member": "Ru (hcp)", "r²SCAN": 0.61, "PBEsol": 0.63, "RPBE": 0.5}]}, {"quantity": "segregation energy of the lowest state, in eV (negative where it's bound)", "methods_and_checks": [{"for": ["Co (hcp)"], "about": "Each activation energy counts from the lowest state in its own cell, so a boundary that binds the mover can have a higher one than the crystal and still carry more. H, B, C, N and O were made to travel only as interstitials. This sort missed its lab check, of activation energies in metals. Differences between guests in one metal were off by 0.41 eV, or 148% of their measured size. Differences between metals' self-diffusion were off by 0.50 eV, or 54% of their measured size. Most guests' measurements are of the triple product, which includes segregation, and were compared with the route's top over the guest in the perfect crystal. The median of three of our higher-energy boundaries stood for a polycrystal. Each was taken in its easiest direction, though a real polycrystal needs the harder ones too."}, {"for": ["Ru (hcp)"], "about": "r²SCAN forms and saddles in the DFT code, from a learned potential's search, with the other methods as single points on those structures, scaled to their own lattices. They're at 0 K, with one defect in a small periodic cell. Each activation energy counts from the lowest state in its own cell, so a boundary that binds the mover can have a higher one than the crystal and still carry more. H, B, C, N and O were made to travel only as interstitials. This sort missed its lab check, of activation energies in metals. Differences between guests in one metal were off by 0.41 eV, or 148% of their measured size. Differences between metals' self-diffusion were off by 0.50 eV, or 54% of their measured size. Most guests' measurements are of the triple product, which includes segregation, and were compared with the route's top over the guest in the perfect crystal. The median of three of our higher-energy boundaries stood for a polycrystal. Each was taken in its easiest direction, though a real polycrystal needs the harder ones too."}], "members": [{"member": "Co (hcp)"}, {"member": "Ru (hcp)", "r²SCAN": -1.74, "PBEsol": -1.75, "RPBE": -1.58}]}, {"quantity": "activation energy in the easiest direction less the perfect crystal's, in eV", "methods_and_checks": [{"for": ["Co (hcp)"], "about": "Each activation energy counts from the lowest state in its own cell, so a boundary that binds the mover can have a higher one than the crystal and still carry more. H, B, C, N and O were made to travel only as interstitials. This sort missed its lab check, of activation energies in metals. Differences between guests in one metal were off by 0.41 eV, or 148% of their measured size. Differences between metals' self-diffusion were off by 0.50 eV, or 54% of their measured size. Most guests' measurements are of the triple product, which includes segregation, and were compared with the route's top over the guest in the perfect crystal. The median of three of our higher-energy boundaries stood for a polycrystal. Each was taken in its easiest direction, though a real polycrystal needs the harder ones too."}, {"for": ["Ru (hcp)"], "about": "r²SCAN forms and saddles in the DFT code, from a learned potential's search, with the other methods as single points on those structures, scaled to their own lattices. They're at 0 K, with one defect in a small periodic cell. Each activation energy counts from the lowest state in its own cell, so a boundary that binds the mover can have a higher one than the crystal and still carry more. H, B, C, N and O were made to travel only as interstitials. This sort missed its lab check, of activation energies in metals. Differences between guests in one metal were off by 0.41 eV, or 148% of their measured size. Differences between metals' self-diffusion were off by 0.50 eV, or 54% of their measured size. Most guests' measurements are of the triple product, which includes segregation, and were compared with the route's top over the guest in the perfect crystal. The median of three of our higher-energy boundaries stood for a polycrystal. Each was taken in its easiest direction, though a real polycrystal needs the harder ones too."}], "members": [{"member": "Co (hcp)"}, {"member": "Ru (hcp)", "r²SCAN": -0.4, "PBEsol": -0.44, "RPBE": -0.38}]}, {"quantity": "activation energy of that mover's dilute flux in the easiest direction less the perfect crystal's, in eV (with the segregation energy counted)", "methods_and_checks": [{"for": ["Co (hcp)"], "about": "Each activation energy counts from the lowest state in its own cell, so a boundary that binds the mover can have a higher one than the crystal and still carry more. H, B, C, N and O were made to travel only as interstitials. This sort missed its lab check, of activation energies in metals. Differences between guests in one metal were off by 0.41 eV, or 148% of their measured size. Differences between metals' self-diffusion were off by 0.50 eV, or 54% of their measured size. Most guests' measurements are of the triple product, which includes segregation, and were compared with the route's top over the guest in the perfect crystal. The median of three of our higher-energy boundaries stood for a polycrystal. Each was taken in its easiest direction, though a real polycrystal needs the harder ones too."}, {"for": ["Ru (hcp)"], "about": "r²SCAN forms and saddles in the DFT code, from a learned potential's search, with the other methods as single points on those structures, scaled to their own lattices. They're at 0 K, with one defect in a small periodic cell. Each activation energy counts from the lowest state in its own cell, so a boundary that binds the mover can have a higher one than the crystal and still carry more. H, B, C, N and O were made to travel only as interstitials. This sort missed its lab check, of activation energies in metals. Differences between guests in one metal were off by 0.41 eV, or 148% of their measured size. Differences between metals' self-diffusion were off by 0.50 eV, or 54% of their measured size. Most guests' measurements are of the triple product, which includes segregation, and were compared with the route's top over the guest in the perfect crystal. The median of three of our higher-energy boundaries stood for a polycrystal. Each was taken in its easiest direction, though a real polycrystal needs the harder ones too."}], "members": [{"member": "Co (hcp)"}, {"member": "Ru (hcp)", "r²SCAN": -2.13, "PBEsol": -2.18, "RPBE": -1.96}]}]}